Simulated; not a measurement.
{"material": "Fm-3m Al(100) on Pnna GeAsSe(001)", "family": "metals on semiconductors and insulators", "design": {"substrate": "GeAsSe", "film": "Al", "fit": 1}, "method": "One abrupt interface between two stoichiometric slabs in vacuum, at 0 K, with the film strained to the substrate. Indices are on the axes of each space group's standard setting. Each crystal was relaxed beforehand in r²SCAN+rVV10 in VASP. The learned potential PET-MAD ranked its faces and endings, and with D3 chose the arrangement, and but for magnetic metals and some other magnets set the film's thinning and inner displacements and each slab's far face, which DFT holds as they are. r²SCAN+rVV10 in our DFT code (PAW, 480 eV, dipole correction) relaxed up to 6 Å on each side of the interface, and the same atoms of each slab alone, for up to three pairs of endings. The values are those of the pair with the highest work of separation less the cost of its two cuts, which is the potential's less what the bare slabs gain in DFT. Band edges are those of the unstrained bulk crystals in HSE06, plus any spin–orbit shift from r²SCAN in VASP, lined up by the atoms' potentials in each slab's middle, and followed to the interface along any field there.", "check_against_measurements": {"summary": "The barriers were compared with published measurements on 249 pairs, whatever face was measured and with a pair's two barriers related by its measured gap, and were 0.45 eV off for electrons and 0.53 for holes (root mean square), with the largest misses on wide gaps. Their differences between two substrates under one metal beat predicting none, though for electrons only narrowly without the gaps of over 5 eV, but those between two metals on one substrate didn't: they were 0.44 eV off against 0.38, though 70% of those measured at 0.2 eV or more had the right sign. The works were compared with those of 62 pairs, mostly from liquid drops on ceramics or glass and then raised by 28% (the median by which the solid metals' calculated surface energies exceed their liquids' measured surface tensions), and were 0.76 J/m² too high on average, most of all on nitrides, SiC and diamond, and their differences were worse than predicting none (1.04 against 0.54 J/m²). The dipole is unchecked. Where two metals' barriers were calculated to differ by 0.65 eV or more, the measured difference was typically a third of that, so a ranking of metals is the calculation's, and may not hold in real contacts. The 25 electron barriers that were calculated at 0.6 eV or less, with 1.5 eV or more for holes, were 0.5 eV too low on average. About a fifth of the library was added after this comparison: most of its magnets, ordered alloys and semimetals, every crystal of over 24 atoms, and those with Pr, Nd or a noble gas. Eleven electron barriers with those metals, seven of them Cr's, were then 0.77 eV off, or 0.43 without Cr on BN, which was 2.2 eV too low. Three more were stopped unfinished.", "properties": {"electron barrier": {"bar": "missed, with an error in a change of substrate of 0.63 eV, against a bar of 0.40 and 1.31 for predicting no change", "least_change_taken_as_resolved": "0.65 eV"}, "hole barrier": {"bar": "missed, with an error in a change of substrate of 0.80 eV, against a bar of 0.40 and 1.71 for predicting no change", "least_change_taken_as_resolved": "0.8 eV"}}, "failed": {"a barrier's change between two metals on one substrate": "an error of 0.44 eV, against a bar of 0.40 and 0.38 for predicting no change", "work of separation": "an error in a change of 1.04 J/m², against a bar of 0.45 and 0.54 for predicting no change"}}, "warnings": ["Nothing tests how far the two crystals would react in time, or whether this interface could be grown. Other faces, endings or oxygen contents can give very different values."], "caution": "Some of these results are doubtful; see the notes after them.", "substrate": {"formula": "GeAsSe", "space_group": "Pnna", "lattice_lengths_A": [5.091, 10.189, 11.843], "face": "(001)", "cells_in_the_ending": 1, "outer_planes_before_relaxing": "As₂Se₂, Ge₃ at 1.6 Å, Ge at 1.8 Å", "on_the_relaxed_bare_face": "each element's outermost atom lies at a depth of 0.0 Å for Se, 0.3 Å for As and 1.5 Å for Ge", "hse06_gap_eV": 2.28, "r2scan_rvv10_gap_without_spin_orbit_coupling_eV": 1.83, "spin_orbit_coupling_included": true, "bare_ionisation_energy_eV": 6.04, "bare_electron_affinity_eV": 3.76}, "film": {"formula": "Al", "space_group": "Fm-3m", "lattice_lengths_A": [3.978, 3.978, 3.978], "face": "(100)", "cells_in_the_ending": 1, "outer_planes_before_relaxing": "Al, Al at 2.0 Å", "note": "The lattice lengths are the unstrained crystal's, and the bare levels the strained film's.", "bare_work_function_eV": 4.37}, "fit": "13 cells of Al(100) on 2 of GeAsSe(001), with [05-1] along [100], in 103.7 Å² and 174 atoms; the film is strained by +0.5% and +0.4% in the plane and −0.4% along its normal", "values": {"electron_barrier_eV": 1.1, "hole_barrier_eV": 1.18, "work_of_separation_J_per_m2": 0.43, "shortest_distance_across_A": 2.45, "interface_dipole_eV": -0.49}, "standard_errors": {}, "definitions": {"electron_barrier_eV": "The substrate's conduction edge less the Fermi level.", "hole_barrier_eV": "The Fermi level less the substrate's valence edge.", "work_of_separation_J_per_m2": "The energy to part the interface into two relaxed slabs, with the film still strained.", "shortest_distance_across_A": "The shortest distance between an atom of the substrate and one of the film.", "interface_dipole_eV": "How far joining raises the film's levels against the substrate's, from where a common vacuum level puts them."}, "search": ["the learned potential PET-MAD, with D3's dispersion, relaxed 32 placings, and has a work of separation of 0.56 J/m² for this one", "GeAsSe ends, before relaxing and in one cell of its face, in As₂Se₂, Ge₃ at 1.6 Å, Ge at 1.8 Å"], "other_endings": [], "bonding": "shortest distance across 2.45 Å (Al–As, the film's atom first); contacts within 1.17 times their covalent radii and 0.7 Å of both atoms' shortest: Al–As 8.7 per nm² at 2.45–2.73 Å, Al–Se 3.9 per nm² at 2.48–2.66 Å", "structure": {"cell_A": [[10.182, 0.0, 0.0], [0.0, 10.189, 0.0], [0.0, 0.0, 48.0]], "symbols": "Se Se As As Ge Ge Ge Ge As As Se Se Se Se As As Ge Ge Ge Ge As As Se Se Se Se As As Ge Ge Ge Ge As As Se Se Se Se As As Ge Ge Ge Ge As As Se Se Se Se As As Ge Ge Ge Ge As As Se Se Se Se As As Ge Ge Ge Ge As As Se Se Se Se As As Ge Ge Ge Ge As As Se Se Se Se As As Ge Ge Ge Ge As As Se Se Al Al Al Al Al Al Al Al Al Al Al Al Al Al Al Al Al Al Al Al Al Al Al Al Al Al Al Al Al Al Al Al Al Al Al Al Al Al Al Al Al Al Al Al Al Al Al Al Al Al Al Al Al Al Al Al Al Al Al Al Al Al Al Al Al Al Al Al Al Al Al Al Al Al Al Al Al Al", "substrate_atoms": 96, "positions_from_the_learned_potential_A": [[4.74, 1.58, 7.26], [2.9, 8.61, 7.26], [0.4, 5.96, 7.53], [2.15, 4.23, 7.53], [3.82, 10.19, 8.74], [1.52, 7.64, 8.93], [1.03, 2.56, 8.93], [3.82, 5.1, 9.14], [0.41, 9.31, 10.34], [2.15, 0.88, 10.33], [4.72, 3.49, 10.61], [2.92, 6.7, 10.61], [0.36, 6.69, 13.23], [2.18, 3.5, 13.23], [4.69, 0.87, 13.47], [2.95, 9.32, 13.47], [1.27, 5.09, 14.72], [3.6, 2.55, 14.9], [4.04, 7.64, 14.9], [1.27, 0.0, 15.07], [4.69, 4.22, 16.32], [2.95, 5.97, 16.32], [0.36, 8.6, 16.56], [2.18, 1.59, 16.56], [4.73, 1.59, 19.16], [2.91, 8.6, 19.16], [0.4, 5.97, 19.39], [2.15, 4.22, 19.39], [3.82, 0.0, 20.64], [1.5, 7.64, 20.82], [1.05, 2.55, 20.82], [3.82, 5.09, 20.99], [0.4, 9.32, 22.24], [2.15, 0.87, 22.24], [4.73, 3.5, 22.48], [2.91, 6.69, 22.48], [0.41, 6.64, 25.21], [2.14, 3.52, 25.71], [4.43, 0.88, 25.38], [2.8, 9.16, 25.45], [1.11, 5.25, 26.99], [4.08, 2.82, 26.91], [3.97, 7.53, 26.83], [0.98, 9.71, 27.04], [4.16, 3.35, 29.32], [2.65, 6.41, 28.55], [9.68, 8.25, 28.32], [2.03, 0.8, 28.77], [9.83, 1.58, 7.26], [7.99, 8.61, 7.26], [5.49, 5.96, 7.53], [7.24, 4.23, 7.53], [8.91, 10.19, 8.74], [6.61, 7.64, 8.93], [6.12, 2.56, 8.93], [8.91, 5.1, 9.14], [5.5, 9.31, 10.34], [7.24, 0.88, 10.33], [9.81, 3.49, 10.61], [8.02, 6.7, 10.61], [5.46, 6.69, 13.23], [7.27, 3.5, 13.23], [9.78, 0.87, 13.47], [8.04, 9.32, 13.47], [6.36, 5.09, 14.72], [8.69, 2.55, 14.9], [9.13, 7.64, 14.9], [6.36, 0.0, 15.07], [9.78, 4.22, 16.32], [8.04, 5.97, 16.32], [5.46, 8.6, 16.56], [7.27, 1.59, 16.56], [9.82, 1.59, 19.16], [8.0, 8.6, 19.16], [5.49, 5.97, 19.39], [7.24, 4.22, 19.39], [8.91, 0.0, 20.64], [6.59, 7.64, 20.82], [6.14, 2.55, 20.82], [8.91, 5.09, 20.99], [5.49, 9.32, 22.24], [7.24, 0.87, 22.24], [9.82, 3.5, 22.48], [8.0, 6.69, 22.48], [5.13, 6.28, 25.18], [7.53, 3.56, 24.99], [9.91, 0.76, 25.33], [8.06, 9.36, 24.97], [5.95, 4.48, 26.51], [8.77, 2.44, 26.68], [8.43, 7.21, 26.31], [6.36, 10.15, 26.52], [9.55, 4.09, 28.42], [7.35, 5.24, 28.54], [5.76, 8.43, 28.14], [7.18, 1.44, 28.24], [5.8, 6.1, 40.74], [6.19, 4.14, 38.72], [5.8, 6.1, 36.72], [6.2, 4.16, 34.7], [5.82, 6.07, 32.65], [6.29, 4.11, 30.64], [9.72, 6.89, 40.74], [10.11, 4.93, 38.72], [9.72, 6.89, 36.72], [10.1, 4.95, 34.71], [9.74, 6.95, 32.7], [0.0, 5.0, 30.81], [7.37, 8.45, 40.74], [7.76, 6.5, 38.72], [7.37, 8.45, 36.72], [7.77, 6.5, 34.7], [7.34, 8.44, 32.75], [7.78, 6.59, 30.74], [3.45, 7.67, 40.74], [3.84, 5.71, 38.72], [3.45, 7.67, 36.72], [3.85, 5.71, 34.7], [3.44, 7.63, 32.71], [3.93, 5.69, 30.66], [1.1, 9.24, 40.74], [1.49, 7.28, 38.72], [1.1, 9.24, 36.72], [1.48, 7.29, 34.7], [1.07, 9.26, 32.66], [1.45, 7.34, 30.6], [8.93, 0.62, 40.74], [9.33, 8.85, 38.72], [8.93, 0.62, 36.72], [9.32, 8.85, 34.72], [8.87, 0.62, 32.8], [9.24, 8.92, 30.72], [6.58, 2.18, 40.74], [6.98, 0.23, 38.72], [6.58, 2.18, 36.72], [6.96, 0.24, 34.74], [6.6, 2.21, 32.72], [6.99, 0.22, 30.78], [5.02, 10.02, 40.74], [5.41, 8.06, 38.72], [5.02, 10.02, 36.72], [5.42, 8.03, 34.74], [5.02, 9.92, 32.82], [5.35, 8.1, 30.73], [2.67, 1.4, 40.74], [3.06, 9.63, 38.72], [2.67, 1.4, 36.72], [3.04, 9.61, 34.71], [2.64, 1.37, 32.73], [3.02, 9.58, 30.72], [0.32, 2.97, 40.74], [0.71, 1.01, 38.72], [0.32, 2.97, 36.72], [0.71, 1.0, 34.71], [0.27, 2.99, 32.79], [0.59, 1.04, 30.79], [8.15, 4.53, 40.74], [8.54, 2.58, 38.72], [8.15, 4.54, 36.72], [8.53, 2.59, 34.74], [8.17, 4.58, 32.69], [8.59, 2.58, 30.77], [4.24, 3.75, 40.74], [4.63, 1.79, 38.72], [4.23, 3.75, 36.72], [4.62, 1.79, 34.71], [4.25, 3.73, 32.74], [4.68, 1.57, 30.92], [1.89, 5.32, 40.74], [2.28, 3.36, 38.72], [1.88, 5.32, 36.72], [2.28, 3.37, 34.7], [1.93, 5.37, 32.7], [2.22, 3.37, 30.89]], "relaxed_positions_A": [[4.74, 1.58, 7.26], [2.9, 8.61, 7.26], [0.4, 5.96, 7.53], [2.15, 4.23, 7.53], [3.82, 10.19, 8.74], [1.52, 7.64, 8.93], [1.03, 2.56, 8.93], [3.82, 5.1, 9.14], [0.41, 9.31, 10.34], [2.15, 0.88, 10.33], [4.72, 3.49, 10.61], [2.92, 6.7, 10.61], [0.36, 6.69, 13.23], [2.18, 3.5, 13.23], [4.69, 0.87, 13.47], [2.95, 9.32, 13.47], [1.27, 5.09, 14.72], [3.6, 2.55, 14.9], [4.04, 7.64, 14.9], [1.27, 0.0, 15.07], [4.69, 4.22, 16.32], [2.95, 5.97, 16.32], [0.36, 8.6, 16.56], [2.18, 1.59, 16.56], [4.73, 1.59, 19.16], [2.91, 8.6, 19.16], [0.4, 5.97, 19.39], [2.15, 4.22, 19.39], [3.82, 0.0, 20.64], [1.5, 7.64, 20.82], [1.05, 2.55, 20.82], [3.82, 5.09, 20.99], [0.4, 9.32, 22.24], [2.15, 0.87, 22.24], [4.73, 3.5, 22.48], [2.91, 6.69, 22.48], [0.4, 6.66, 25.25], [2.06, 3.48, 25.7], [4.4, 0.8, 25.29], [2.77, 9.13, 25.38], [1.06, 5.21, 27.02], [4.05, 2.76, 26.84], [3.9, 7.48, 26.78], [0.95, 9.74, 26.97], [4.12, 3.37, 29.27], [2.62, 6.4, 28.56], [9.65, 8.33, 28.3], [2.03, 0.77, 28.76], [9.83, 1.58, 7.26], [7.99, 8.61, 7.26], [5.49, 5.96, 7.53], [7.24, 4.23, 7.53], [8.91, 10.19, 8.74], [6.61, 7.64, 8.93], [6.12, 2.56, 8.93], [8.91, 5.1, 9.14], [5.5, 9.31, 10.34], [7.24, 0.88, 10.33], [9.81, 3.49, 10.61], [8.02, 6.7, 10.61], [5.46, 6.69, 13.23], [7.27, 3.5, 13.23], [9.78, 0.87, 13.47], [8.04, 9.32, 13.47], [6.36, 5.09, 14.72], [8.69, 2.55, 14.9], [9.13, 7.64, 14.9], [6.36, 0.0, 15.07], [9.78, 4.22, 16.32], [8.04, 5.97, 16.32], [5.46, 8.6, 16.56], [7.27, 1.59, 16.56], [9.82, 1.59, 19.16], [8.0, 8.6, 19.16], [5.49, 5.97, 19.39], [7.24, 4.22, 19.39], [8.91, 0.0, 20.64], [6.59, 7.64, 20.82], [6.14, 2.55, 20.82], [8.91, 5.09, 20.99], [5.49, 9.32, 22.24], [7.24, 0.87, 22.24], [9.82, 3.5, 22.48], [8.0, 6.69, 22.48], [5.12, 6.28, 25.12], [7.51, 3.6, 24.93], [9.84, 0.75, 25.26], [8.04, 9.31, 24.94], [5.92, 4.46, 26.47], [8.71, 2.44, 26.63], [8.42, 7.2, 26.36], [6.33, 10.09, 26.48], [9.51, 4.02, 28.46], [7.34, 5.24, 28.56], [5.68, 8.39, 28.1], [7.09, 1.45, 28.14], [5.83, 6.11, 40.77], [6.22, 4.15, 38.74], [5.82, 6.11, 36.74], [6.21, 4.17, 34.73], [5.84, 6.08, 32.66], [6.27, 4.11, 30.61], [9.74, 6.89, 40.77], [10.13, 4.94, 38.74], [9.74, 6.9, 36.74], [10.13, 4.95, 34.75], [9.76, 6.94, 32.75], [0.01, 5.0, 30.85], [7.39, 8.46, 40.77], [7.78, 6.5, 38.74], [7.39, 8.46, 36.74], [7.78, 6.5, 34.75], [7.38, 8.46, 32.78], [7.8, 6.57, 30.76], [3.48, 7.68, 40.77], [3.87, 5.72, 38.74], [3.47, 7.68, 36.74], [3.87, 5.72, 34.73], [3.48, 7.66, 32.72], [3.94, 5.71, 30.66], [1.13, 9.24, 40.77], [1.52, 7.29, 38.74], [1.12, 9.25, 36.74], [1.52, 7.28, 34.73], [1.11, 9.27, 32.68], [1.48, 7.33, 30.67], [8.96, 0.62, 40.77], [9.35, 8.85, 38.74], [8.96, 0.63, 36.74], [9.35, 8.85, 34.75], [8.91, 0.63, 32.81], [9.28, 8.89, 30.74], [6.61, 2.19, 40.77], [7.0, 0.23, 38.74], [6.61, 2.19, 36.74], [7.0, 0.25, 34.78], [6.61, 2.22, 32.74], [7.02, 0.26, 30.8], [5.04, 10.03, 40.77], [5.43, 8.07, 38.74], [5.04, 10.03, 36.74], [5.43, 8.05, 34.77], [5.05, 9.96, 32.82], [5.42, 8.13, 30.73], [2.69, 1.41, 40.77], [3.08, 9.64, 38.74], [2.69, 1.41, 36.74], [3.07, 9.63, 34.74], [2.67, 1.39, 32.75], [3.05, 9.61, 30.75], [0.34, 2.97, 40.77], [0.73, 1.02, 38.74], [0.34, 2.98, 36.74], [0.73, 1.01, 34.74], [0.29, 2.99, 32.81], [0.64, 1.05, 30.8], [8.17, 4.54, 40.77], [8.57, 2.58, 38.74], [8.17, 4.54, 36.74], [8.56, 2.6, 34.78], [8.18, 4.58, 32.71], [8.6, 2.58, 30.81], [4.26, 3.76, 40.77], [4.65, 1.8, 38.74], [4.26, 3.76, 36.74], [4.64, 1.8, 34.76], [4.28, 3.75, 32.77], [4.69, 1.64, 30.91], [1.91, 5.33, 40.77], [2.3, 3.37, 38.74], [1.91, 5.33, 36.74], [2.3, 3.38, 34.74], [1.95, 5.38, 32.73], [2.25, 3.38, 30.92]], "largest_force_eV_per_A": 0.029}, "notes_on_the_results": {"known_limit": "Against measurements of liquid metals on crystals with a gap, this method's works of separation did worse than predicting no change. They are those of ideal, clean faces, and can be many times the measured ones, above all on diamond, SiC and nitrides. ", "warnings": ["The joined cell has rearranged, moving an atom of As in GeAsSe by 1.5 Å, and another search could end elsewhere.", "The crystals have begun to react or mix, and the values include that. These atoms have lost at least half of their shortest bonds to their own crystal, and are bonded to the other: 1 As of GeAsSe (from As to Al) and 1 Se of GeAsSe (from Ge to Al)."]}, "run_times": ["structure search with the learned potential PET-MAD and D3 (174 atoms): 407 s on 16 vCPUs (AMD EPYC).", "r²SCAN+rVV10 potentials and edges of a bulk crystal in our DFT code (24 atoms): 32 s on 16 vCPUs (Intel Xeon).", "HSE06 band edges of a bulk crystal in our DFT code (24 atoms): 33 s on 60 vCPUs (Intel Xeon).", "r²SCAN+rVV10 relaxation of a slab in our DFT code, 3 runs (78 to 174 atoms): 34 to 346 s each on 16 vCPUs (AMD EPYC).", "r²SCAN+rVV10 single point of a slab in our DFT code, 3 runs (78 to 174 atoms): 36 to 501 s each on 16 vCPUs (AMD EPYC)."]}